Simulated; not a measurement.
{"series": "Adsorption of the hydrides of Si, P, S and Cl on GaN(0001), with NH₂ on three in four of the top Ga atoms and NH₃ on the rest, beyond DFT", "what_changes": "the element", "about": "These values are gathered from the members' own records, and the series may have further members that aren't given here. A pair of members is compared in the methods that have both. The methods disagree on it if two put it in opposite orders, each by more than any stated margin, and it's otherwise too close to tell if one is within that margin. Signs are counted likewise. A percentage is null where the mean size is within the margin. Agreement between methods doesn't show that they're right.", "quantities": [{"quantity": "adsorption energy, in eV", "methods_and_checks": ["Plane-wave PAW DFT, with one adsorbate in a periodic slab's cell. A learned potential proposed the poses, r²SCAN+rVV10 relaxed the best, and the other functionals took its lowest structure, which they relaxed again on metals and left as it was elsewhere, so another form may be lower in them. Each value is for the lowest structure found in which the adsorbate stays whole, counted from the clean slab and the free adsorbate, and is negative for binding. A member that reacted in every start, or in effect in its lowest structure, is missing. Reactions weren't searched for and no barrier was calculated, so a member with no remark on a lower product may be only metastable too. Members can also differ in their cell, as each one's coverage shows, and unlike surfaces in their slab's thickness and in how fully they're ended. The methods beyond DFT are single points on r²SCAN+rVV10's structures. The RPA takes the whole slab and PBEsol's orbitals, and rSE adds renormalised single excitations. A CCSD(T)-corrected value is RPA+rSE's on the slab, or failing that r²SCAN+rVV10's, plus CCSD(T)'s difference from it on a capped cluster."], "members": [{"member": "SiH4", "note": "1.0 per nm²; no bond to the surface; in r²SCAN+rVV10 its class is unchecked against measurements; in RPA+rSE its class is unchecked against measurements", "RPA+rSE": -0.2, "RPA": -0.14, "r²SCAN+rVV10": -0.23, "rev-vdW-DF2": -0.19, "RPBE-D3": -0.21, "HSE06-D3": -0.26, "ωB97M-V": -0.25}, {"member": "H2S", "note": "1.0 per nm²; hydrogen-bonded; in r²SCAN+rVV10 its class is unchecked against measurements; in RPA+rSE its class is unchecked against measurements", "RPA+rSE": -0.22, "RPA": -0.16, "r²SCAN+rVV10": -0.26, "rev-vdW-DF2": -0.22, "RPBE-D3": -0.27, "HSE06-D3": -0.28, "ωB97M-V": -0.24}, {"member": "HCl", "note": "1.0 per nm²; no bond to the surface; the search also met a lower product of a reaction, at -1.18 eV in r²SCAN+rVV10; in r²SCAN+rVV10 its class is unchecked against measurements; in RPA+rSE its class is unchecked against measurements", "RPA+rSE": -0.13, "RPA": -0.09, "r²SCAN+rVV10": -0.16, "rev-vdW-DF2": -0.13, "RPBE-D3": -0.14, "HSE06-D3": -0.16, "ωB97M-V": -0.16}], "agreement": {"margin": 0.05, "all methods": {"on_each_member's_sign": {"agree": 3, "disagree": 0}, "on_each_pair's_order": {"agree": 1, "disagree": 0, "too_close_to_tell": 2}}, "RPA against RPA+rSE": {"on_each_member's_sign": {"agree": 3, "disagree": 0}, "on_each_pair's_order": {"agree": 1, "disagree": 0, "too_close_to_tell": 2}, "mean_difference": 0.0533, "mean_absolute_difference_as_percent_of_the_mean_size": 29.1, "mean_absolute_difference_in_changes_between_members_as_percent_of_their_mean_size": 22.2}, "r²SCAN+rVV10 against RPA+rSE": {"on_each_member's_sign": {"agree": 3, "disagree": 0}, "on_each_pair's_order": {"agree": 2, "disagree": 0, "too_close_to_tell": 1}, "mean_difference": -0.0333, "mean_absolute_difference_as_percent_of_the_mean_size": 18.2, "mean_absolute_difference_in_changes_between_members_as_percent_of_their_mean_size": 11.1}, "rev-vdW-DF2 against RPA+rSE": {"on_each_member's_sign": {"agree": 3, "disagree": 0}, "on_each_pair's_order": {"agree": 2, "disagree": 0, "too_close_to_tell": 1}, "mean_difference": 0.00333, "mean_absolute_difference_as_percent_of_the_mean_size": 1.8, "mean_absolute_difference_in_changes_between_members_as_percent_of_their_mean_size": 11.1}, "RPBE-D3 against RPA+rSE": {"on_each_member's_sign": {"agree": 3, "disagree": 0}, "on_each_pair's_order": {"agree": 2, "disagree": 0, "too_close_to_tell": 1}, "mean_difference": -0.0233, "mean_absolute_difference_as_percent_of_the_mean_size": 12.7, "mean_absolute_difference_in_changes_between_members_as_percent_of_their_mean_size": 44.4}, "HSE06-D3 against RPA+rSE": {"on_each_member's_sign": {"agree": 3, "disagree": 0}, "on_each_pair's_order": {"agree": 2, "disagree": 0, "too_close_to_tell": 1}, "mean_difference": -0.05, "mean_absolute_difference_as_percent_of_the_mean_size": 27.3, "mean_absolute_difference_in_changes_between_members_as_percent_of_their_mean_size": 33.3}, "ωB97M-V against RPA+rSE": {"on_each_member's_sign": {"agree": 3, "disagree": 0}, "on_each_pair's_order": {"agree": 2, "disagree": 0, "too_close_to_tell": 1}, "mean_difference": -0.0333, "mean_absolute_difference_as_percent_of_the_mean_size": 18.2, "mean_absolute_difference_in_changes_between_members_as_percent_of_their_mean_size": 33.3}}}]}